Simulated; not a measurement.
{"title": "Electromigration barriers: the Al vacancy in AuAl2", "crystal": {"formula": "AuAl2", "structure": "fluorite", "space group": "Fm-3m (225)", "r²SCAN conventional cell's edges in Å, and its angles": [6.012, 6.012, 6.012, 90.0, 90.0, 90.0]}, "method": "Plane-wave PAW DFT in our DFT code, in a periodic cell of 96 sites, at the perfect crystal's lattice at 0 K, with no spin–orbit coupling or zero-point energy. The learned potential PET-MAD proposed the starting structures, and gives none of the values. Structures and vibrations are r²SCAN's, without spin, with 0.25 eV of Gaussian smearing and k-points about 0.26 Å⁻¹ apart. Energies are single points on an interpolated mesh that is three times as fine, extrapolated from 0.15 eV of smearing to none, each with a search for lower electronic and magnetic states at 0.37 Å⁻¹. PBEsol and RPBE take those structures, scaled to their own volumes of the crystal. The smooth cutoff's middle is 420 eV in r²SCAN and 360 eV in the others. Each energy is corrected to zero pressure, by r²SCAN's stress and bulk modulus.", "lab_check": "This method missed its lab check. The main method differed from the measured values of 12 energies of vacancies' formation and migration by 12% on average; 5 elements' activation energies of self-diffusion by 3% on average; 5 elements' diffusion coefficients at high temperatures by a factor of 6.9 on average (all too low); 7 tracers' activation energies in compounds by 27% on average (5 too high); and 4 tracers' diffusion coefficients in compounds by a factor of 110 on average (all too low). Those are in Al, Co, Cu, Mo, MoSi2, Ni2Si, Ni3Al, NiAl, TiAl and W, and we found no firm value for Ru, Rh or Ir. Only the compounds' tracers were outside our limits. Compounds were taken as exactly stoichiometric, though a slight excess of one element can move their energies by more than these misses.", "our_tests": "In r²SCAN, in five or six crystals of high symmetry, cells of over twice the size moved 24 single defects' formation energies by 2% on average (0.13 eV at most), and 10 vacancies' barriers by 2% (0.08 eV). One of those cells' 9 searches for an interstitial missed its lowest form, by 0.2 eV. Denser k-points moved such energies by under 1% on average, and prefactors by up to threefold. A second search, on another potential, repeated 20 of 20 defects' barriers, and VASP's single points differed on 13 by under 1% on average (0.04 eV at most). A search can still miss a lower form or route. ", "about": "As this defect travels it carries 1 Al atom the other way. A migration barrier is the highest saddle of the lowest route found on which the defect advances without end, over the lowest form that has the same atoms, which needn't lie on that route. How much it carries depends on its number too, so the activation energy adds its formation energy, with atoms taken from or given to the bulk. That is an effective energy at 300 °C, with the chemical potentials that the bulk's single defects set at the exact composition. Rates are from classical harmonic transition-state theory, with the forms in equilibrium with each other, and are poor for barriers under about 0.15 eV. All methods use r²SCAN's vibrations of all the free atoms, in which any mode under 1.0 THz counts as that, but for a saddle's unstable one. Diffusion is that of a walk on the listed hops. A hop with no prefactor of its own takes that of r²SCAN's limiting one, and a form with no vibrations of its own takes the entropy of r²SCAN's lowest. The walk's count of parallel paths can be threefold off. The temperatures stand for a working chip, an accelerated test and the hottest step in making its wiring, at zero pressure. The current's force isn't calculated here. Lengths are in Å, volumes in Å³, charges in e and moments in μB. Bader charges are rough, and are left out where the program found their basins unstable.", "search": {"about": "The potential tried hops of near atoms of either element into an empty site, and of two in a chain where one alone fell back. The defect had to stay within about 5 Å across, with at most three further misplaced atoms or empty sites. It sought no saddle over 7 eV. r²SCAN screened the likely hops by single points, and refined the lowest routes by climbing-image elastic bands.", "on the potential": {"forms": 4, "elastic bands": 6}, "in r²SCAN": {"single points": 5, "relaxations": 1, "elastic bands": 2}}, "effective formation energy of its lowest form, eV": {"r²SCAN": 1.56, "PBEsol": 1.62, "RPBE": 1.2, "spread": "0.41 eV, or 28% of their mean size"}, "supercell": [[0.0, 12.0242, 0.0], [0.0, 0.0, 12.0242], [12.0242, 0.0, 0.0]], "perfect crystal, in r²SCAN": {"Al": {"mean Bader charge": 1.91, "mean Bader volume": 7.7}, "Au": {"mean Bader charge": -3.81, "mean Bader volume": 39.0}}, "forms, with energies over each method's lowest": [{"form": 1, "energy, eV": {"r²SCAN": 0.0, "PBEsol": 0.0, "RPBE": 0.0}, "in r²SCAN": {"parts": [{"part": "Al vacancy", "neighbours": {"Au": "4 at 2.61", "Al": "6 at 3.00"}, "neighbours in the perfect cell": {"Au": "4 at 2.60", "Al": "6 at 3.01"}, "neighbours' mean Bader charges": {"Au": -3.25, "Al": 1.84}}], "structure": {"elements, in order": "Al63Au32", "positions": [[10.5345, 4.5223, 4.5223], [10.5126, 4.5005, 1.5158], [1.503, 7.5151, 4.5068], [10.5126, 1.5157, 4.5005], [1.503, 4.5067, 7.5151], [1.5031, 1.503, 1.503], [4.4972, 4.5209, 4.5209], [4.5176, 4.5005, 1.4903], [7.5151, 7.5151, 4.5156], [7.5152, 7.5151, 1.503], [10.533, 10.5094, 4.5209], [10.5127, 10.5297, 1.4902], [1.503, 1.5029, 4.5156], [4.5176, 1.4902, 4.5006], [7.5152, 4.5155, 7.5151], [7.5279, 4.5006, 4.5006], [10.5189, 7.5151, 7.5151], [10.5247, 7.5148, 4.5126], [1.503, 10.5234, 7.5151], [7.5152, 1.503, 7.5151], [10.533, 4.5208, 10.5094], [10.5247, 4.5125, 7.5149], [1.503, 7.515, 10.5235], [10.5125, 1.4904, 10.5298], [1.503, 4.5155, 1.503], [1.503, 7.5151, 1.503], [4.4959, 10.5079, 4.5223], [4.5176, 10.5296, 1.5157], [7.5152, 1.503, 4.5025], [1.5028, 4.5125, 4.5126], [4.5113, 7.5151, 7.5151], [4.5056, 7.5154, 4.5126], [7.5152, 10.5146, 7.5152], [7.5025, 10.5297, 4.5004], [10.5277, 1.503, 7.5152], [1.503, 1.503, 7.5151], [4.4959, 4.5223, 10.5079], [4.5055, 4.5126, 7.5154], [7.5152, 7.515, 10.5147], [7.5152, 7.5151, 7.5151], [10.5344, 10.5079, 10.5079], [10.5247, 10.5177, 7.5155], [1.5031, 1.503, 10.5147], [4.5175, 1.5158, 10.5296], [7.515, 4.5026, 1.5032], [7.5023, 4.5005, 10.5297], [10.5277, 7.5151, 1.503], [10.5247, 7.5153, 10.5177], [1.503, 10.5146, 1.503], [1.5033, 10.5176, 4.5126], [4.5026, 1.5029, 7.5151], [1.5031, 7.5151, 7.5151], [4.4971, 10.5092, 10.5093], [4.5056, 10.5176, 7.5148], [7.5151, 1.503, 10.5278], [1.5033, 4.5125, 10.5177], [4.5026, 7.5151, 1.503], [4.5056, 7.5148, 10.5177], [7.5151, 10.5277, 1.5029], [7.5278, 10.5296, 10.5296], [10.5148, 1.5031, 1.5029], [1.5027, 10.5176, 10.5177], [4.5158, 1.503, 1.503], [6.007, -0.0049, -0.0052], [9.0226, 3.0111, -0.0046], [9.023, -0.0047, 3.0104], [0.007, -0.0054, -0.0054], [2.9991, 3.0115, -0.0054], [6.0067, 6.019, -0.0054], [9.0235, 9.0112, -0.0054], [2.9992, -0.0054, 3.0114], [6.0073, 3.0108, 3.0111], [9.0236, 6.0191, 3.0115], [6.0069, -0.0054, 6.019], [9.0236, 3.0114, 6.019], [9.0235, -0.0054, 9.0113], [-0.009, 6.003, 0.0035], [3.015, 9.027, 0.0034], [0.0069, 3.0114, 3.0114], [3.015, 6.0032, 3.0026], [6.0068, 9.0112, 3.0114], [-0.009, 0.0034, 6.0031], [3.015, 3.0025, 6.0031], [6.0155, 6.0032, 6.0032], [9.0148, 9.0271, 6.0032], [3.015, 0.0034, 9.0271], [6.0067, 3.0114, 9.0112], [9.0148, 6.003, 9.0271], [-0.009, 9.0271, 3.0026], [0.0037, 6.0158, 6.0158], [3.0024, 9.0144, 6.0158], [-0.0089, 3.0025, 9.0271], [3.0024, 6.0157, 9.0145], [6.0155, 9.027, 9.0271], [0.0037, 9.0144, 9.0145]]}}}], "hops, with energies likewise": [{"hop": 1, "from form": 1, "to form": 1, "moves": ["Al goes 2.99 Å along about ⟨001⟩, from Al's site to Al's site"], "saddle, eV": {"r²SCAN": 1.1, "PBEsol": 0.99, "RPBE": 0.91}, "r²SCAN Vineyard prefactor from form 1, THz": 31.0}], "directions": {"in any direction": {"the hops in one period of r²SCAN's route, each in some orientation and sense": [1, 1], "limiting hop": {"r²SCAN": 1, "PBEsol": 1, "RPBE": 1}, "migration barrier, eV": {"r²SCAN": 1.1, "PBEsol": 0.99, "RPBE": 0.91, "spread": "0.19 eV, or 19% of their mean size"}, "activation energy, with its formation, eV": {"r²SCAN": 2.66, "PBEsol": 2.6, "RPBE": 2.11, "spread": "0.55 eV, or 22% of their mean size"}, "r²SCAN migration volume": 3.7, "rates": {"r²SCAN unstable mode, i THz": 3.5, "r²SCAN Vineyard prefactor from form 1, in the fixed cell, THz": 31.0, "prefactor with thermal expansion, as used, THz": 87.0, "log10 of the passages over one such saddle each way, per second, over the number of defects in the lowest form": {"100 °C": {"r²SCAN": -0.9, "PBEsol": 0.6, "RPBE": 1.6, "spread": 2.5}, "300 °C": {"r²SCAN": 4.3, "PBEsol": 5.3, "RPBE": 5.9, "spread": 1.6}, "400 °C": {"r²SCAN": 5.7, "PBEsol": 6.6, "RPBE": 7.1, "spread": 1.4}}}, "log10 of the defect's own diffusion coefficient at 300 °C, in cm²/s": {"r²SCAN": -10.8, "PBEsol": -9.8, "RPBE": -9.1}, "limiting saddle, in r²SCAN": {"moving atoms": [{"element": "Al", "off the straight line": 0.73, "neighbours": {"Au": "2 at 2.44, 2 at 3.23", "Al": "4 at 2.98"}, "Bader charge": 1.59, "Bader volume": 11.5}], "structure": {"elements, in order": "Al63Au32", "positions": [[10.5213, 4.5092, 4.4745], [10.5213, 4.5092, 1.5375], [1.4997, 7.5118, 4.5366], [10.5493, 1.4703, 4.5067], [1.4779, 4.5046, 7.5322], [1.5193, 1.5011, 1.4956], [4.4389, 4.557, 4.553], [4.4389, 4.557, 1.4591], [7.5132, 7.5314, 4.5165], [7.5132, 7.5314, 1.4955], [10.5691, 10.451, 4.553], [10.5691, 10.451, 1.459], [1.5192, 1.5011, 4.5166], [4.5191, 1.5091, 4.5164], [7.5079, 4.4795, 7.4835], [7.4825, 4.5373, 4.5066], [10.5167, 7.49, 7.5322], [10.5203, 7.5108, 4.5109], [1.5052, 10.5103, 7.5283], [7.5133, 1.5013, 7.4946], [10.4972, 4.4851, 10.5373], [10.4972, 4.485, 7.499], [1.4938, 7.5058, 10.5282], [10.4916, 1.4959, 10.5528], [1.4987, 4.5082, 1.5012], [1.4997, 7.5118, 1.4755], [4.5109, 10.5231, 4.5013], [4.5109, 10.5231, 1.5108], [8.0325, 2.0203, 3.006], [1.4987, 4.5082, 4.5109], [4.4982, 7.5173, 7.5283], [4.4963, 7.5263, 4.5093], [7.5283, 10.5242, 7.5071], [7.5212, 10.5311, 4.5164], [10.4916, 1.4958, 7.4835], [1.492, 1.5003, 7.5337], [4.4915, 4.5171, 10.5017], [4.4916, 4.5171, 7.5347], [7.5124, 7.5041, 10.5026], [7.5124, 7.5041, 7.5337], [10.5292, 10.5037, 10.5016], [10.5292, 10.5036, 7.5347], [1.492, 1.5003, 10.5026], [4.512, 1.5162, 10.5292], [7.4825, 4.5373, 1.5054], [7.508, 4.4795, 10.5529], [10.5203, 7.5109, 1.5012], [10.5167, 7.4899, 10.5041], [1.5142, 10.5085, 1.5028], [1.5142, 10.5085, 4.5093], [4.5121, 1.5163, 7.5071], [1.4938, 7.5058, 7.5081], [4.492, 10.5041, 10.5062], [4.4919, 10.504, 7.5302], [7.5133, 1.5012, 10.5418], [1.4779, 4.5046, 10.5041], [4.4963, 7.5263, 1.5028], [4.4983, 7.5174, 10.508], [7.5212, 10.5312, 1.4956], [7.5283, 10.5242, 10.5292], [10.5494, 1.4703, 1.5054], [1.5052, 10.5103, 10.508], [4.5191, 1.5091, 1.4957], [5.9933, -0.0188, -0.0162], [9.0002, 2.988, 0.0846], [9.127, -0.1554, 3.006], [0.0124, -0.0168, -0.0136], [2.9878, 3.0106, -0.0229], [5.9953, 6.0245, -0.0135], [9.0227, 8.9999, -0.023], [3.0008, -0.003, 3.0061], [5.8568, 3.1149, 3.006], [9.0064, 6.0395, 3.0061], [5.9933, -0.0189, 6.0284], [9.0001, 2.988, 5.9275], [9.0215, 0.0016, 9.0182], [-0.0207, 5.9914, 0.0003], [3.0117, 9.0238, -0.007], [0.0273, 2.9943, 3.0061], [2.9822, 6.0345, 3.006], [6.009, 9.013, 3.006], [0.0123, -0.0168, 6.0256], [2.9877, 3.0106, 6.035], [5.9953, 6.0245, 6.0256], [9.0227, 8.9999, 6.0351], [3.022, 0.0053, 9.0181], [6.0137, 3.0094, 9.0182], [9.0014, 5.9623, 9.0182], [0.0224, 8.9943, 3.0061], [-0.0207, 5.9914, 6.0118], [3.0117, 9.0238, 6.019], [-0.0498, 2.9893, 9.0181], [2.9894, 6.0122, 9.0181], [6.0174, 9.0341, 9.0181], [0.0001, 9.0014, 9.0182]]}}}}, "for reference, copper's vacancy, calculated alike": {"migration barrier, eV": {"r²SCAN": 0.81, "PBEsol": 0.82, "RPBE": 0.69}, "activation energy, with its formation, eV": {"r²SCAN": 1.96, "PBEsol": 2.07, "RPBE": 1.68}}, "run_times": ["r²SCAN relaxation of the crystal, and its stresses in each functional, in our DFT code (3 atoms): 24 s on 16 vCPUs (AMD EPYC).", "r²SCAN relaxation in our DFT code, 2 runs (95 to 96 atoms): 7 s each on one H200.", "r²SCAN single point, with a search for lower electronic states, in our DFT code, 3 runs (95 to 96 atoms): 13 to 14 s each on one H200.", "PBEsol single point, with a search for lower electronic states, in our DFT code, 3 runs (95 to 96 atoms): 10 to 12 s each on one H200.", "RPBE single point, with a search for lower electronic states, in our DFT code, 3 runs (95 to 96 atoms): 10 to 14 s each on one H200.", "r²SCAN vibrations in our DFT code, 4 runs (95 to 96 atoms): 12 to 114 s each on one H200.", "search for forms and paths on a learned potential (95 atoms): 129 s on 16 vCPUs (AMD EPYC).", "r²SCAN single points on proposed structures in our DFT code (95 atoms): 10 s on one H200.", "r²SCAN climbing-image elastic band in our DFT code, 2 runs (95 atoms): 15 to 17 s each on one H200."]}